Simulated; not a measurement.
{"material": "F-43m CdSe(110) on Pnma La₂S₃(101)", "family": "junctions of semiconductors and insulators", "design": {"substrate": "La2S3", "film": "CdSe F-43m", "fit": 1}, "method": "Our DFT code. r²SCAN+rVV10 with PAW at 480 eV and a dipole correction, on two stoichiometric slabs that meet at one interface, in vacuum. A metal's slab is about 12 Å thick, and another's about 18 to 22 Å, or less in the densest crystals. The learned potential PET-MAD, with D3, thins the strained film, relaxes each slab's far face, and searches the placings of a few stored endings. It moves a magnetic metal, and some other magnets, only as a whole, and those thin as a usual metal does. For up to three pairs of endings, DFT then relaxes up to 6 Å on each side of the interface, with the rest of the film rigid, and the same atoms of each slab alone. The values are those of the pair with the highest work of separation less the cost of its two cuts, which is the potential's less what the bare slabs gain in DFT. Band edges are the unstrained bulk crystals' in HSE06, plus spin–orbit shifts from r²SCAN in VASP where an element is as heavy as Cu (in a magnet, only with Se, Br, Te or I). They are lined up by the atoms' potentials in each slab's middle, and followed to the interface along any field there. Where a metal's carriers enter r²SCAN's own bands, they are read just behind the relaxed atoms. The crystals were relaxed once beforehand in VASP's r²SCAN+rVV10, and PET-MAD ranked their faces.", "check_against_measurements": {"summary": "The valence offsets were compared with published measurements on 103 pairs, whatever face was measured, and the conduction offsets on 40, many of them derived from measured gaps. They were 0.91 and 0.93 eV off (root mean square). Half of the valence offsets were within 0.38 eV, but 19 missed by over 1 eV, and the worst by 3.9 eV. Sorted afterwards, those with a face that is said to be made neutral by a partly filled plane, or with a warning of a field, did no better than predicting no change, and those with a gap of over 6 eV were about 1.2 eV off. The work and the dipole are unchecked. About a fifth of the library was added after this comparison: most of its magnets, ordered alloys and semimetals, every crystal of over 24 atoms, and those with Pr, Nd or a noble gas.", "properties": {"valence offset": {"bar": "missed, with a mean error in a change of 0.92 eV, against a bar of 0.35 and 1.76 for predicting no change", "least_change_taken_as_resolved": "0.95 eV"}, "conduction offset": {"bar": "missed, with a mean error in a change of 0.70 eV, against a bar of 0.35 and 1.42 for predicting no change", "least_change_taken_as_resolved": "0.95 eV"}}}, "known_limit": "Our DFT code often warns that a k-mesh, which is shifted off Γ, lacks the crystal's symmetry. For 107 bulk crystals with that warning, the HSE06 gaps were within 0.1 eV of VASP's. Its effect on the slabs is untested.", "no_result": "The band edges of bulk La₂S₃ couldn't be calculated, so no DFT was run on the interface. The electrons did not reach self-consistency.", "run_times": ["r²SCAN+rVV10 potentials and edges of a bulk crystal in our DFT code, 2 runs (2 to 20 atoms): 6 to 9 s each on 16 vCPUs (AMD EPYC, Intel Xeon).", "HSE06 band edges of a bulk crystal in our DFT code (20 atoms): 6 s on 60 vCPUs (AMD EPYC).", "HSE06 band edges of a bulk crystal in our DFT code (2 atoms): 11 s on 16 vCPUs (Intel Xeon).", "structure search with the learned potential PET-MAD and D3 (146 atoms): 311 s on 16 vCPUs (AMD EPYC)."]}